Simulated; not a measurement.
{"series": "Adsorption of Sn(NMe2)4 on hydroxylated (0001) faces of semiconductors", "what_changes": "the compound", "about": "These values are gathered from the members' own records, and the series may have further members that aren't given here. A pair of members is compared in the methods that have both. The methods disagree on it if two put it in opposite orders, each by more than any stated margin, and it's otherwise too close to tell if one is within that margin. Signs are counted likewise. A percentage is null where the mean size is within the margin. Agreement between methods doesn't show that they're right.", "quantities": [{"quantity": "adsorption energy, in eV", "methods_and_checks": ["Plane-wave PAW DFT, with one adsorbate in a periodic slab's cell. A learned potential proposed the poses, r²SCAN+rVV10 relaxed the best, and the other functionals took its lowest structure, which they relaxed again on metals and left as it was elsewhere, so another form may be lower in them. Each value is for the lowest structure found in which the adsorbate stays whole, counted from the clean slab and the free adsorbate, and is negative for binding. A member that reacted in every start, or in effect in its lowest structure, is missing. Reactions weren't searched for and no barrier was calculated, so a member with no remark on a lower product may be only metastable too. Members can also differ in their cell, as each one's coverage shows, and unlike surfaces in their slab's thickness and in how fully they're ended."], "members": [{"member": "4H-SiC(0001), with one OH on each top Si atom", "note": "1.0 per nm²; hydrogen-bonded; its class is unchecked against measurements", "r²SCAN+rVV10": -0.89, "rev-vdW-DF2": -0.76, "RPBE-D3": -0.76, "HSE06-D3": -0.87, "ωB97M-V": -0.97}, {"member": "GaN(0001), with OH on three in four of the top Ga atoms and H₂O on the rest", "note": "1.0 per nm²; hydrogen-bonded; counted from a metastable form of the clean slab; its class is unchecked against measurements", "r²SCAN+rVV10": -1.01, "rev-vdW-DF2": -0.86, "RPBE-D3": -0.89, "HSE06-D3": -0.98, "ωB97M-V": -1.01}, {"member": "hydroxylated wurtzite ZnO(0001), with 5.6 bridging OH per nm²", "note": "0.9 per nm²; Sn bonded to the surface's O at 2.11 Å, with 5 Zn–O bonds of the slab opened; its class is unchecked against measurements", "r²SCAN+rVV10": -2.88, "rev-vdW-DF2": -2.25, "RPBE-D3": -2.76, "HSE06-D3": -2.76, "ωB97M-V": -2.8}], "agreement": {"margin": 0.05, "all methods": {"on_each_member's_sign": {"agree": 3, "disagree": 0}, "on_each_pair's_order": {"agree": 2, "disagree": 0, "too_close_to_tell": 1}}, "rev-vdW-DF2 against r²SCAN+rVV10": {"on_each_member's_sign": {"agree": 3, "disagree": 0}, "on_each_pair's_order": {"agree": 3, "disagree": 0}, "mean_difference": 0.303, "mean_absolute_difference_as_percent_of_the_mean_size": 19.0, "mean_absolute_difference_in_changes_between_members_as_percent_of_their_mean_size": 25.1}, "RPBE-D3 against r²SCAN+rVV10": {"on_each_member's_sign": {"agree": 3, "disagree": 0}, "on_each_pair's_order": {"agree": 3, "disagree": 0}, "mean_difference": 0.123, "mean_absolute_difference_as_percent_of_the_mean_size": 7.7, "mean_absolute_difference_in_changes_between_members_as_percent_of_their_mean_size": 0.5}, "HSE06-D3 against r²SCAN+rVV10": {"on_each_member's_sign": {"agree": 3, "disagree": 0}, "on_each_pair's_order": {"agree": 3, "disagree": 0}, "mean_difference": 0.0567, "mean_absolute_difference_as_percent_of_the_mean_size": 3.6, "mean_absolute_difference_in_changes_between_members_as_percent_of_their_mean_size": 5.0}, "ωB97M-V against r²SCAN+rVV10": {"on_each_member's_sign": {"agree": 3, "disagree": 0}, "on_each_pair's_order": {"agree": 2, "disagree": 0, "too_close_to_tell": 1}, "mean_difference": 0.0, "mean_absolute_difference_as_percent_of_the_mean_size": 3.3, "mean_absolute_difference_in_changes_between_members_as_percent_of_their_mean_size": 8.0}}}]}